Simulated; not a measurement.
{"formula": "GaRhS3", "space_group": "Pnma", "property": "infrared spectrum", "method": {"name": "r²SCAN, from the harmonic vibrations at Γ and the Born charges", "program": "dft", "known_error": "In our tests of r²SCAN on 200 measured infrared and Raman lines of 41 crystals, half of the frequencies were within 1.6% and nine in ten within 7%, soft ones worst, but no intensity was compared with a measurement."}, "notes": ["By symmetry, the optical modes are 10Ag + 5B1g + 10B2g + 5B3g, seen in Raman spectra alone; 9B1u + 4B2u + 9B3u, seen in infrared spectra alone; and 5Au, seen in neither.", "Only a few kinds of bond are examined in naming a mode's motion, so it may also stretch others.", "The lines are at their harmonic, transverse frequencies. Stability away from Γ wasn't calculated. Intensities are areas, averaged over directions and for a mole of the formula as it's written. A relative one has the largest as 100, and is null where symmetry forbids the line. Brackets give the direction of the field that is absorbed. Only the main shares of the kinetic energy are given.", "The remaining notes are on the crystal's structure and ground state.", "The gap in r²SCAN is typically 20 to 30% too narrow, by our tests."], "structure": {"cell": {"a": 9.698, "b": 3.613, "c": 11.928}, "sites": [["Ga", "4c", 0.2435, 0.25, 0.204], ["Rh", "4c", 0.4058, 0.25, 0.8928], ["S", "4c", 0.2586, 0.25, 0.3941], ["S", "4c", 0.3997, 0.25, 0.6901], ["S", "4c", 0.4351, 0.25, 0.0913]], "relaxed_in": "r²SCAN", "starting_structure": "a guess, made by putting other elements into another crystal's structure, and relaxing or resizing it with learned potentials"}, "values": {"infrared_active_lines": 22, "strongest_line_cm-1": 346, "its_intensity_km_per_mol": 221, "total_intensity_km_per_mol": 722, "highest_polar_longitudinal_frequency_cm-1": 417, "lines": [{"frequency_cm-1": 31, "symmetry": "Ag", "relative_intensity": null, "raman_active": true, "kinetic_energy": "Ga 47%, S 35%, Rh 18%"}, {"frequency_cm-1": 55, "symmetry": "Au", "relative_intensity": null, "raman_active": false, "kinetic_energy": "Rh 44%, S 33%, Ga 23%"}, {"frequency_cm-1": 65, "symmetry": "B1g", "relative_intensity": null, "raman_active": true, "kinetic_energy": "Ga 52%, S 31%, Rh 17%"}, {"frequency_cm-1": 71, "symmetry": "B3u (∥ a)", "relative_intensity": 0, "raman_active": false, "kinetic_energy": "Ga 38%, S 33%, Rh 29%"}, {"frequency_cm-1": 73, "symmetry": "B3g", "relative_intensity": null, "raman_active": true, "kinetic_energy": "Ga 58%, S 27%, Rh 16%"}, {"frequency_cm-1": 79, "symmetry": "B2g", "relative_intensity": null, "raman_active": true, "kinetic_energy": "Ga 58%, S 35%"}, {"frequency_cm-1": 80, "symmetry": "B1u (∥ c)", "relative_intensity": 0, "raman_active": false, "kinetic_energy": "Ga 43%, S 39%, Rh 18%"}, {"frequency_cm-1": 99, "symmetry": "Au", "relative_intensity": null, "raman_active": false, "kinetic_energy": "Ga 52%, S 31%, Rh 17%"}, {"frequency_cm-1": 104, "symmetry": "B1u (∥ c)", "relative_intensity": 0, "raman_active": false, "kinetic_energy": "Rh 49%, S 34%, Ga 17%"}, {"frequency_cm-1": 110, "symmetry": "Ag", "relative_intensity": null, "raman_active": true, "kinetic_energy": "Ga 46%, S 30%, Rh 23%"}, {"frequency_cm-1": 121, "symmetry": "B2u (∥ b)", "relative_intensity": 10, "raman_active": false, "kinetic_energy": "Ga 52%, S 25%, Rh 23%"}, {"frequency_cm-1": 121, "symmetry": "B2g", "relative_intensity": null, "raman_active": true, "kinetic_energy": "Rh 51%, S 36%"}, {"frequency_cm-1": 122, "symmetry": "B3u (∥ a)", "relative_intensity": 1, "raman_active": false, "kinetic_energy": "S 41%, Rh 35%, Ga 24%"}, {"frequency_cm-1": 141, "symmetry": "B3g", "relative_intensity": null, "raman_active": true, "kinetic_energy": "Rh 49%, S 32%, Ga 19%"}, {"frequency_cm-1": 144, "symmetry": "B1g", "relative_intensity": null, "raman_active": true, "kinetic_energy": "Rh 48%, S 26%, Ga 25%"}, {"frequency_cm-1": 152, "symmetry": "B2g", "relative_intensity": null, "raman_active": true, "kinetic_energy": "Ga 35%, Rh 34%, S 30%"}, {"frequency_cm-1": 158, "symmetry": "Ag", "relative_intensity": null, "raman_active": true, "kinetic_energy": "Rh 50%, S 28%, Ga 22%"}, {"frequency_cm-1": 171, "symmetry": "B3u (∥ a)", "relative_intensity": 26, "raman_active": false, "kinetic_energy": "Ga 52%, S 28%, Rh 21%"}, {"frequency_cm-1": 188, "symmetry": "B1u (∥ c)", "relative_intensity": 47, "raman_active": false, "kinetic_energy": "Ga 55%, S 27%, Rh 18%"}, {"frequency_cm-1": 210, "symmetry": "B2g", "relative_intensity": null, "raman_active": true, "kinetic_energy": "S 40%, Ga 31%, Rh 28%"}, {"frequency_cm-1": 214, "symmetry": "Ag", "relative_intensity": null, "raman_active": true, "kinetic_energy": "S 43%, Ga 32%, Rh 25%"}, {"frequency_cm-1": 260, "symmetry": "B1u (∥ c)", "relative_intensity": 16, "raman_active": false, "kinetic_energy": "S 74%, Rh 23%", "motion": "stretches Rh–S"}, {"frequency_cm-1": 263, "symmetry": "Ag", "relative_intensity": null, "raman_active": true, "kinetic_energy": "S 52%, Rh 44%", "motion": "stretches Rh–S"}, {"frequency_cm-1": 264, "symmetry": "B2g", "relative_intensity": null, "raman_active": true, "kinetic_energy": "S 56%, Rh 39%", "motion": "stretches Rh–S"}, {"frequency_cm-1": 264, "symmetry": "B2u (∥ b)", "relative_intensity": 21, "raman_active": false, "kinetic_energy": "S 94%", "motion": "stretches Rh–S"}, {"frequency_cm-1": 266, "symmetry": "B3u (∥ a)", "relative_intensity": 9, "raman_active": false, "kinetic_energy": "S 70%, Rh 27%", "motion": "stretches Rh–S"}, {"frequency_cm-1": 268, "symmetry": "Au", "relative_intensity": null, "raman_active": false, "kinetic_energy": "S 93%", "motion": "stretches Rh–S"}, {"frequency_cm-1": 271, "symmetry": "B1g", "relative_intensity": null, "raman_active": true, "kinetic_energy": "S 85%", "motion": "stretches Rh–S"}, {"frequency_cm-1": 272, "symmetry": "B3g", "relative_intensity": null, "raman_active": true, "kinetic_energy": "S 83%, Rh 17%", "motion": "stretches Rh–S"}, {"frequency_cm-1": 296, "symmetry": "B3u (∥ a)", "relative_intensity": 6, "raman_active": false, "kinetic_energy": "S 74%, Rh 21%", "motion": "stretches Rh–S"}, {"frequency_cm-1": 297, "symmetry": "B2g", "relative_intensity": null, "raman_active": true, "kinetic_energy": "S 68%, Rh 30%", "motion": "stretches Rh–S"}, {"frequency_cm-1": 297, "symmetry": "Ag", "relative_intensity": null, "raman_active": true, "kinetic_energy": "S 78%, Rh 20%", "motion": "stretches Rh–S"}, {"frequency_cm-1": 299, "symmetry": "B1u (∥ c)", "relative_intensity": 2, "raman_active": false, "kinetic_energy": "S 71%, Rh 26%", "motion": "stretches Rh–S"}, {"frequency_cm-1": 306, "symmetry": "B2g", "relative_intensity": null, "raman_active": true, "kinetic_energy": "S 97%", "motion": "stretches Rh–S"}, {"frequency_cm-1": 308, "symmetry": "Ag", "relative_intensity": null, "raman_active": true, "kinetic_energy": "S 86%", "motion": "stretches Rh–S"}, {"frequency_cm-1": 319, "symmetry": "Au", "relative_intensity": null, "raman_active": false, "kinetic_energy": "S 68%, Rh 22%", "motion": "stretches Rh–S"}, {"frequency_cm-1": 321, "symmetry": "B3u (∥ a)", "relative_intensity": 2, "raman_active": false, "kinetic_energy": "S 80%, Ga 15%", "motion": "stretches Ga–S"}, {"frequency_cm-1": 322, "symmetry": "B3g", "relative_intensity": null, "raman_active": true, "kinetic_energy": "S 82%, Rh 16%", "motion": "stretches Rh–S"}, {"frequency_cm-1": 323, "symmetry": "B1g", "relative_intensity": null, "raman_active": true, "kinetic_energy": "S 78%, Rh 20%", "motion": "stretches Rh–S"}, {"frequency_cm-1": 326, "symmetry": "B1u (∥ c)", "relative_intensity": 0, "raman_active": false, "kinetic_energy": "S 83%", "motion": "stretches Rh–S and Ga–S"}, {"frequency_cm-1": 328, "symmetry": "B2u (∥ b)", "relative_intensity": 4, "raman_active": false, "kinetic_energy": "S 71%, Rh 27%", "motion": "stretches Rh–S"}, {"frequency_cm-1": 333, "symmetry": "Ag", "relative_intensity": null, "raman_active": true, "kinetic_energy": "S 76%, Ga 22%", "motion": "stretches Ga–S"}, {"frequency_cm-1": 339, "symmetry": "B3u (∥ a)", "relative_intensity": 5, "raman_active": false, "kinetic_energy": "S 79%", "motion": "stretches Rh–S"}, {"frequency_cm-1": 342, "symmetry": "B2g", "relative_intensity": null, "raman_active": true, "kinetic_energy": "S 76%, Ga 20%", "motion": "stretches Ga–S"}, {"frequency_cm-1": 342, "symmetry": "B1u (∥ c)", "relative_intensity": 2, "raman_active": false, "kinetic_energy": "S 75%, Ga 19%", "motion": "stretches Ga–S"}, {"frequency_cm-1": 344, "symmetry": "B3g", "relative_intensity": null, "raman_active": true, "kinetic_energy": "S 76%, Ga 22%", "motion": "stretches Ga–S"}, {"frequency_cm-1": 345, "symmetry": "B1g", "relative_intensity": null, "raman_active": true, "kinetic_energy": "S 80%, Ga 20%", "motion": "stretches Ga–S"}, {"frequency_cm-1": 346, "symmetry": "B2u (∥ b)", "relative_intensity": 100, "raman_active": false, "kinetic_energy": "S 75%, Ga 20%", "motion": "stretches Ga–S"}, {"frequency_cm-1": 352, "symmetry": "Au", "relative_intensity": null, "raman_active": false, "kinetic_energy": "S 76%", "motion": "stretches Ga–S"}, {"frequency_cm-1": 363, "symmetry": "B1u (∥ c)", "relative_intensity": 2, "raman_active": false, "kinetic_energy": "S 85%", "motion": "stretches Rh–S"}, {"frequency_cm-1": 372, "symmetry": "Ag", "relative_intensity": null, "raman_active": true, "kinetic_energy": "S 86%", "motion": "stretches Ga–S"}, {"frequency_cm-1": 375, "symmetry": "B2g", "relative_intensity": null, "raman_active": true, "kinetic_energy": "S 83%", "motion": "stretches Ga–S"}, {"frequency_cm-1": 382, "symmetry": "B3u (∥ a)", "relative_intensity": 9, "raman_active": false, "kinetic_energy": "S 81%", "motion": "stretches Ga–S"}, {"frequency_cm-1": 395, "symmetry": "B3u (∥ a)", "relative_intensity": 32, "raman_active": false, "kinetic_energy": "S 78%, Ga 17%", "motion": "stretches Ga–S"}, {"frequency_cm-1": 407, "symmetry": "Ag", "relative_intensity": null, "raman_active": true, "kinetic_energy": "S 86%", "motion": "stretches Ga–S"}, {"frequency_cm-1": 411, "symmetry": "B1u (∥ c)", "relative_intensity": 31, "raman_active": false, "kinetic_energy": "S 77%, Ga 18%", "motion": "stretches Ga–S"}, {"frequency_cm-1": 416, "symmetry": "B2g", "relative_intensity": null, "raman_active": true, "kinetic_energy": "S 80%, Ga 19%", "motion": "stretches Ga–S"}]}, "ground_state": {"method": "r²SCAN", "program": "dft", "energy_above_hull_meV_per_atom": 0, "magnetic_order": "none"}, "notes_on_the_results": {"notes": ["The Born charges, as means over directions and each element's atoms, are 2.46 for Ga, 0.49 for Rh and −0.98 for S. A line's dipole needn't follow from the mean Born charges, since their principal values run from 0.50 to 4.24 for Ga, from −0.39 to 1.43 for Rh and from −1.84 to −0.23 for S."]}, "run_times": {"this_property": ["r²SCAN DFPT Γ-point phonons, permittivity and Born charges with their ground state (20 atoms, 40 k-points, further k-points of its own for the field's response): 86 s on 16 vCPUs (AMD EPYC)."]}}